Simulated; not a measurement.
{"formula": "ZrZnGa", "space_group": "Pnma", "property": "Bader charges", "method": {"name": "r²SCAN, with Bader's analysis of the density", "program": "our DFT code", "known_error": "In our tests on over 100 crystals, our DFT code's and VASP's mean charges of an element differed by 0.01 e in the median, and by about 0.3 e at most, in perchlorates, where our DFT code's match a calculation with all the electrons."}, "notes": ["A Bader charge is not an oxidation state: in a salt it's usually smaller, and in an alloy it also counts how the atoms share the space.", "Our own script averages the atoms' charges, and gives any maximum of the density on a bond between two like atoms of a non-metal or metalloid to those atoms.", "Electrons between the atoms, as in an electride, count as an atom's unless the density has a maximum there."], "structure": {"cell": {"a": 6.562, "b": 4.195, "c": 7.421}, "sites": [["Zr", "4c", 0.0021, 0.25, 0.2187], ["Zn", "4c", 0.2104, 0.25, 0.5835], ["Ga", "4c", 0.2739, 0.25, 0.9126]], "relaxed_in": "r²SCAN", "starting_structure": "a guess, made by putting other elements into another crystal's structure, and relaxing or resizing it with learned potentials"}, "values": {"mean_charges_e": {"Zr": 1.34, "Zn": -0.51, "Ga": -0.83}, "mean_basin_volumes_Å3": {"Zr": 15.7, "Zn": 16.3, "Ga": 19.1}}, "ground_state": {"method": "r²SCAN", "program": "our DFT code", "energy_above_hull_meV_per_atom": 0, "magnetic_order": "none"}, "run_times": {"this_property": ["Our DFT code, r²SCAN single point with Bader charges (12 atoms, 432 k-points): 64 s on 4 vCPUs (Intel Xeon)."]}}